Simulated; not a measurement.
{"formula": "Zn4MnSe5", "space_group": "I-4", "property": "altermagnetism and spin splitting", "method": {"name": "r²SCAN+rVV10", "program": "dft", "known_error": "Its classing of a given order agreed with a second analysis for all 137 antiferromagnets in our tests, so it is as sure as the calculated order and structure."}, "notes": ["The remaining notes are on the crystal's structure and ground state.", "Without a U, the gap in r²SCAN+rVV10 of a compound with moments on an open d shell can be several times too narrow.", "r²SCAN+rVV10 can choose the wrong magnetic order, or give one to a crystal that really has none."], "structure": {"cell": {"a": 8.979, "c": 5.685}, "sites": [["Zn", "8g", 0.0998, 0.3022, 0.5007], ["Mn", "2a", 0, 0, 0], ["Se", "2c", 0, 0.5, 0.25], ["Se", "8g", 0.1027, 0.7962, 0.7425]], "relaxed_in": "r²SCAN+rVV10", "starting_structure": "a guess, made by putting other elements into a structure that a learned potential had relaxed, and scaling its cell"}, "values": {"is_altermagnet": false, "largest_spin_moment_within_a_sphere_μB": 4.27}, "ground_state": {"method": "r²SCAN+rVV10", "program": "dft", "energy_above_hull_meV_per_atom": 14, "magnetic_order": "antiferromagnetic"}, "notes_on_the_results": {"notes": ["In the calculated order, spins are parallel out to 5.69 Å, and opposed in all of the Mn–Mn pairs at 6.96 Å and in none at 8.98 Å. The real crystal's pattern can be another.", "It isn't an altermagnet, since a translation takes one spin's atoms to the other's, which makes the two spins' bands the same at every k-point. None of the orders that were searched is one."]}}